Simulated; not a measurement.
{"material": "Pnma SrH₂(011) on Fm-3m PbS(100)", "family": "junctions of semiconductors and insulators", "design": {"substrate": "PbS", "film": "SrH2", "fit": 1}, "method": "One abrupt interface between two stoichiometric slabs in vacuum, at 0 K, with the film strained to the substrate. Indices are on the axes of each space group's standard setting. Each crystal was relaxed beforehand in r²SCAN+rVV10 in VASP. The learned potential PET-MAD ranked its faces and endings, and with D3 chose the arrangement, and but for magnetic metals and some other magnets set the film's thinning and inner displacements and each slab's far face, which DFT holds as they are. r²SCAN+rVV10 in our DFT code (PAW, 480 eV, dipole correction) relaxed up to 6 Å on each side of the interface, and the same atoms of each slab alone, for up to three pairs of endings. The values are those of the pair with the highest work of separation less the cost of its two cuts, which is the potential's less what the bare slabs gain in DFT. Band edges are those of the unstrained bulk crystals in HSE06, plus any spin–orbit shift, lined up by the atoms' potentials in each slab's middle, and followed to the interface along any field there. The spin–orbit shifts of PbS are HSE06's own, on that build. They're how far the whole zone's edges move, against the mean potential, when the coupling is turned on. The spin–orbit shifts of SrH₂ are from r²SCAN in VASP.", "check_against_measurements": {"summary": "The valence offsets were compared with published measurements on 103 pairs, whatever face was measured, and the conduction offsets on 40, many of them derived from measured gaps. They were 0.91 and 0.93 eV off (root mean square). Half of the valence offsets were within 0.38 eV, but 19 missed by over 1 eV, and the worst by 3.9 eV. Sorted afterwards, those with a face that is said to be made neutral by a partly filled plane, or with a warning of a field, did no better than predicting no change, and those with a gap of over 6 eV were about 1.2 eV off. The work and the dipole are unchecked. About a fifth of the library was added after this comparison: most of its magnets, ordered alloys and semimetals, every crystal of over 24 atoms, and those with Pr, Nd or a noble gas.", "properties": {"valence offset": {"bar": "missed, with a mean error in a change of 0.92 eV, against a bar of 0.35 and 1.76 for predicting no change", "least_change_taken_as_resolved": "0.95 eV"}, "conduction offset": {"bar": "missed, with a mean error in a change of 0.70 eV, against a bar of 0.35 and 1.42 for predicting no change", "least_change_taken_as_resolved": "0.95 eV"}}}, "known_limit": "Our DFT code often warns that a k-mesh, which is shifted off Γ, lacks the crystal's symmetry. For 107 bulk crystals with that warning, the HSE06 gaps were within 0.1 eV of VASP's. Its effect on the slabs is untested.", "warnings": ["Nothing tests how far the two crystals would react in time, or whether this interface could be grown. Other faces, endings or oxygen contents can give very different values."], "caution": "Some of these results are doubtful; see the notes after them.", "substrate": {"formula": "PbS", "space_group": "Fm-3m", "lattice_lengths_A": [5.944, 5.944, 5.944], "face": "(100)", "cells_in_the_ending": 1, "outer_planes_before_relaxing": "PbS, PbS at 3.0 Å", "on_the_relaxed_bare_face": "each element's outermost atom lies at a depth of 0.0 Å for Pb and 0.0 Å for S", "hse06_gap_eV": 0.3, "r2scan_rvv10_gap_without_spin_orbit_coupling_eV": 0.59, "spin_orbit_coupling_included": true, "bare_ionisation_energy_eV": 4.4, "bare_electron_affinity_eV": 4.1}, "film": {"formula": "SrH2", "space_group": "Pnma", "lattice_lengths_A": [6.319, 3.831, 7.287], "face": "(011)", "cells_in_the_ending": 1, "outer_planes_before_relaxing": "H₂, Sr₂H₂ at 0.9 Å, Sr₂H₂ at 2.0 Å, H₂ at 2.9 Å", "on_the_relaxed_bare_face": "each element's outermost atom lies at a depth of 0.0 Å for H and 0.7 Å for Sr", "note": "The lattice lengths are the unstrained crystal's, and the bare levels the strained film's.", "hse06_gap_eV": 4.14, "r2scan_rvv10_gap_without_spin_orbit_coupling_eV": 3.66, "spin_orbit_coupling_included": true, "bare_ionisation_energy_eV": 5.6, "bare_electron_affinity_eV": 1.45}, "fit": "2 cells of SrH₂(011) on 6 of PbS(100), with [01-1] along [011], in 106.0 Å² and 240 atoms; the film is strained by +2.1% and −0.2% in the plane and −0.5% along its normal", "values": {"valence_offset_eV": -1.83, "conduction_offset_eV": 2.01, "work_of_separation_J_per_m2": 0.63, "shortest_distance_across_A": 2.27, "interface_dipole_eV": -0.64, "alignment": "straddling (type I), with the lower conduction edge in PbS and the higher valence edge in PbS"}, "standard_errors": {}, "definitions": {"valence_offset_eV": "The film's valence edge less the substrate's.", "conduction_offset_eV": "The film's conduction edge less the substrate's.", "work_of_separation_J_per_m2": "The energy to part the interface into two relaxed slabs, with the film still strained.", "shortest_distance_across_A": "The shortest distance between an atom of the substrate and one of the film.", "interface_dipole_eV": "How far joining raises the film's levels against the substrate's, from where a common vacuum level puts them."}, "search": ["the learned potential PET-MAD, with D3's dispersion, relaxed 32 placings, and has a work of separation of 0.59 J/m² for this one", "PbS ends, before relaxing and in one cell of its face, in PbS, PbS at 3.0 Å", "SrH₂ ends, before relaxing and in one cell of its face, in H₂, Sr₂H₂ at 0.9 Å, Sr₂H₂ at 2.0 Å, H₂ at 2.9 Å"], "other_endings": [], "bonding": "shortest distance across 2.27 Å (H–Pb, the film's atom first); contacts within 1.17 times their covalent radii and 0.7 Å of both atoms' shortest: Sr–S 3.8 per nm² at 3.02–3.03 Å, Sr–Pb 1.9 per nm² at 3.66–3.67 Å", "structure": {"cell_A": [[8.407, 0.0, 0.0], [0.0, 12.61, 0.0], [0.0, 0.0, 56.0]], "symbols": "Pb S Pb S Pb S Pb S Pb S Pb S Pb S Pb S Pb S Pb S Pb S Pb S Pb S Pb S Pb S Pb S Pb S Pb S Pb S Pb S Pb S Pb S Pb S Pb S Pb S Pb S Pb S Pb S Pb S Pb S Pb S Pb S Pb S Pb S Pb S Pb S Pb S Pb S Pb S Pb S Pb S Pb S Pb S Pb S Pb S Pb S Pb S Pb S H H H H Sr Sr Sr Sr H H H H H H H H Sr Sr Sr Sr H H H H H H H H Sr Sr Sr Sr H H H H H H H H Sr Sr Sr Sr H H H H H H H H Sr Sr Sr Sr H H H H H H H H Sr Sr Sr Sr H H H H H H H H Sr Sr Sr Sr H H H H H H H H Sr Sr Sr Sr H H H H H H H H Sr Sr Sr Sr H H H H H H H H Sr Sr Sr Sr H H H H H H H H Sr Sr Sr Sr H H H H H H H H Sr Sr Sr Sr H H H H", "substrate_atoms": 96, "positions_from_the_learned_potential_A": [[2.11, 2.1, 6.93], [0.01, 0.01, 6.97], [0.0, 12.61, 9.75], [2.11, 2.1, 9.7], [2.1, 2.1, 12.86], [0.0, 0.0, 12.86], [0.0, 0.0, 15.83], [2.1, 2.1, 15.83], [2.1, 2.1, 18.8], [0.0, 0.0, 18.8], [0.0, 0.0, 21.77], [2.1, 2.1, 21.77], [2.02, 2.06, 24.8], [8.4, 12.57, 24.98], [8.38, 12.3, 27.97], [2.08, 2.19, 27.63], [2.11, 6.31, 6.93], [0.01, 4.21, 6.97], [0.0, 4.2, 9.75], [2.11, 6.3, 9.7], [2.1, 6.3, 12.86], [0.0, 4.2, 12.86], [8.41, 4.2, 15.83], [2.1, 6.3, 15.83], [2.1, 6.3, 18.8], [8.41, 4.2, 18.8], [0.0, 4.2, 21.77], [2.1, 6.3, 21.77], [2.08, 6.28, 24.76], [8.37, 4.19, 24.69], [8.26, 4.29, 27.63], [2.12, 6.22, 27.64], [2.11, 10.51, 6.93], [0.01, 8.41, 6.97], [0.0, 8.4, 9.75], [2.11, 10.51, 9.7], [2.1, 10.51, 12.86], [0.0, 8.41, 12.86], [0.0, 8.41, 15.83], [2.1, 10.51, 15.83], [2.1, 10.51, 18.8], [0.0, 8.41, 18.8], [0.0, 8.41, 21.77], [2.1, 10.51, 21.77], [2.13, 10.56, 24.86], [0.0, 8.41, 24.9], [8.3, 8.34, 27.6], [2.16, 10.5, 27.83], [6.31, 2.1, 6.93], [4.21, 0.01, 6.97], [4.21, 12.61, 9.75], [6.31, 2.1, 9.7], [6.3, 2.1, 12.86], [4.2, 0.0, 12.86], [4.2, 0.0, 15.83], [6.3, 2.1, 15.83], [6.3, 2.1, 18.8], [4.2, 0.0, 18.8], [4.2, 0.0, 21.77], [6.3, 2.1, 21.77], [6.33, 2.03, 24.86], [4.19, 0.01, 24.98], [4.19, 0.28, 27.96], [6.36, 2.09, 27.83], [6.31, 6.31, 6.93], [4.21, 4.21, 6.97], [4.21, 4.2, 9.75], [6.31, 6.3, 9.7], [6.3, 6.3, 12.86], [4.2, 4.2, 12.86], [4.2, 4.2, 15.83], [6.3, 6.3, 15.83], [6.3, 6.3, 18.8], [4.2, 4.2, 18.8], [4.2, 4.2, 21.77], [6.3, 6.3, 21.77], [6.28, 6.32, 24.76], [4.21, 4.19, 24.9], [4.1, 4.25, 27.6], [6.33, 6.38, 27.64], [6.31, 10.51, 6.93], [4.21, 8.41, 6.97], [4.21, 8.4, 9.75], [6.31, 10.51, 9.7], [6.3, 10.51, 12.86], [4.2, 8.41, 12.86], [4.2, 8.41, 15.83], [6.3, 10.51, 15.83], [6.3, 10.51, 18.8], [4.2, 8.41, 18.8], [4.2, 8.41, 21.77], [6.3, 10.51, 21.77], [6.22, 10.54, 24.81], [4.17, 8.4, 24.68], [4.06, 8.3, 27.63], [6.28, 10.4, 27.64], [4.62, 1.04, 49.07], [0.42, 11.52, 49.07], [7.02, 8.84, 48.56], [2.82, 10.03, 48.55], [2.64, 12.45, 48.33], [6.84, 0.11, 48.33], [4.87, 9.32, 47.51], [0.67, 9.55, 47.52], [0.58, 0.84, 47.37], [4.78, 11.72, 47.36], [3.16, 7.88, 46.41], [7.36, 10.99, 46.41], [6.36, 1.34, 46.0], [2.15, 11.23, 46.0], [0.53, 8.84, 45.16], [4.73, 10.03, 45.16], [4.48, 12.47, 45.01], [0.28, 0.09, 45.02], [6.86, 9.49, 44.11], [2.65, 9.38, 44.11], [2.39, 0.63, 43.95], [6.6, 11.93, 43.95], [4.97, 8.02, 43.1], [0.76, 10.82, 43.09], [8.2, 1.38, 42.63], [3.99, 11.19, 42.64], [2.37, 8.77, 41.78], [6.56, 10.09, 41.78], [6.3, 12.53, 41.62], [2.1, 0.03, 41.62], [0.28, 9.49, 40.73], [4.47, 9.38, 40.73], [4.21, 0.63, 40.57], [0.01, 11.93, 40.57], [6.79, 8.02, 39.73], [2.58, 10.82, 39.72], [1.61, 1.38, 39.26], [5.81, 11.19, 39.26], [4.19, 8.77, 38.41], [8.38, 10.09, 38.41], [8.12, 12.53, 38.25], [3.92, 0.03, 38.25], [2.1, 9.49, 37.36], [6.3, 9.38, 37.36], [6.03, 0.63, 37.2], [1.83, 11.93, 37.2], [0.2, 8.02, 36.35], [4.41, 10.82, 36.35], [3.43, 1.38, 35.88], [7.63, 11.19, 35.89], [6.03, 8.78, 35.03], [1.82, 10.08, 35.05], [1.58, 12.51, 34.9], [5.78, 0.05, 34.9], [3.94, 9.5, 33.98], [8.15, 9.33, 33.96], [7.91, 0.63, 33.89], [3.71, 11.94, 33.89], [2.08, 8.1, 33.01], [6.29, 10.84, 32.98], [5.31, 1.44, 32.62], [1.12, 11.13, 32.61], [7.83, 8.7, 31.56], [3.7, 10.23, 31.61], [3.49, 12.59, 31.61], [7.7, 12.59, 31.62], [5.84, 9.7, 30.57], [1.6, 9.44, 30.64], [1.37, 0.47, 30.46], [5.57, 12.11, 30.47], [3.9, 8.28, 29.92], [8.08, 10.83, 30.05], [4.62, 7.35, 49.07], [0.42, 5.22, 49.07], [7.02, 2.53, 48.56], [2.82, 3.73, 48.55], [2.64, 6.15, 48.33], [6.84, 6.42, 48.33], [4.87, 3.02, 47.51], [0.67, 3.24, 47.52], [0.58, 7.15, 47.37], [4.78, 5.41, 47.36], [3.16, 1.57, 46.41], [7.36, 4.68, 46.41], [6.36, 7.64, 46.0], [2.15, 4.92, 46.0], [0.53, 2.53, 45.16], [4.73, 3.73, 45.16], [4.48, 6.17, 45.01], [0.28, 6.4, 45.02], [6.86, 3.19, 44.11], [2.65, 3.07, 44.11], [2.39, 6.94, 43.95], [6.6, 5.63, 43.95], [4.97, 1.72, 43.1], [0.76, 4.52, 43.09], [8.2, 7.69, 42.63], [3.99, 4.89, 42.64], [2.37, 2.47, 41.78], [6.56, 3.78, 41.78], [6.3, 6.22, 41.62], [2.1, 6.34, 41.62], [0.28, 3.19, 40.73], [4.47, 3.07, 40.73], [4.21, 6.94, 40.57], [0.01, 5.63, 40.57], [6.79, 1.72, 39.73], [2.58, 4.52, 39.72], [1.61, 7.69, 39.26], [5.81, 4.89, 39.26], [4.19, 2.47, 38.41], [8.38, 3.78, 38.41], [8.12, 6.22, 38.25], [3.92, 6.34, 38.25], [2.1, 3.19, 37.36], [6.3, 3.07, 37.36], [6.03, 6.94, 37.2], [1.83, 5.63, 37.2], [0.2, 1.72, 36.35], [4.41, 4.52, 36.35], [3.43, 7.69, 35.88], [7.63, 4.89, 35.89], [6.03, 2.49, 35.05], [1.83, 3.78, 35.03], [1.58, 6.22, 34.85], [5.78, 6.34, 34.85], [3.95, 3.23, 33.96], [8.15, 3.06, 33.98], [7.9, 6.9, 33.78], [3.7, 5.66, 33.78], [2.08, 1.73, 32.98], [6.28, 4.47, 33.01], [5.3, 7.76, 32.5], [1.09, 4.8, 32.49], [7.9, 2.34, 31.62], [3.62, 3.87, 31.57], [3.44, 6.32, 31.43], [7.65, 6.25, 31.43], [5.8, 3.13, 30.64], [1.64, 2.88, 30.58], [1.31, 7.08, 30.54], [5.51, 5.48, 30.54], [3.88, 1.74, 30.05], [8.11, 4.3, 29.92]], "relaxed_positions_A": [[2.11, 2.1, 6.93], [0.01, 0.01, 6.97], [0.0, 12.61, 9.75], [2.11, 2.1, 9.7], [2.1, 2.1, 12.86], [0.0, 0.0, 12.86], [0.0, 0.0, 15.83], [2.1, 2.1, 15.83], [2.1, 2.1, 18.8], [0.0, 0.0, 18.8], [0.0, 0.0, 21.77], [2.1, 2.1, 21.77], [2.01, 2.04, 24.79], [8.4, 12.56, 24.89], [8.39, 12.21, 28.09], [2.07, 2.23, 27.63], [2.11, 6.31, 6.93], [0.01, 4.21, 6.97], [0.0, 4.2, 9.75], [2.11, 6.3, 9.7], [2.1, 6.3, 12.86], [0.0, 4.2, 12.86], [8.41, 4.2, 15.83], [2.1, 6.3, 15.83], [2.1, 6.3, 18.8], [8.41, 4.2, 18.8], [0.0, 4.2, 21.77], [2.1, 6.3, 21.77], [2.07, 6.28, 24.74], [8.38, 4.2, 24.65], [8.26, 4.31, 27.62], [2.11, 6.2, 27.67], [2.11, 10.51, 6.93], [0.01, 8.41, 6.97], [0.0, 8.4, 9.75], [2.11, 10.51, 9.7], [2.1, 10.51, 12.86], [0.0, 8.41, 12.86], [0.0, 8.41, 15.83], [2.1, 10.51, 15.83], [2.1, 10.51, 18.8], [0.0, 8.41, 18.8], [0.0, 8.41, 21.77], [2.1, 10.51, 21.77], [2.13, 10.58, 24.83], [0.02, 8.42, 24.87], [8.29, 8.34, 27.56], [2.16, 10.51, 27.83], [6.31, 2.1, 6.93], [4.21, 0.01, 6.97], [4.21, 12.61, 9.75], [6.31, 2.1, 9.7], [6.3, 2.1, 12.86], [4.2, 0.0, 12.86], [4.2, 0.0, 15.83], [6.3, 2.1, 15.83], [6.3, 2.1, 18.8], [4.2, 0.0, 18.8], [4.2, 0.0, 21.77], [6.3, 2.1, 21.77], [6.33, 2.02, 24.83], [4.2, 0.04, 24.89], [4.19, 0.38, 28.08], [6.36, 2.09, 27.82], [6.31, 6.31, 6.93], [4.21, 4.21, 6.97], [4.21, 4.2, 9.75], [6.31, 6.3, 9.7], [6.3, 6.3, 12.86], [4.2, 4.2, 12.86], [4.2, 4.2, 15.83], [6.3, 6.3, 15.83], [6.3, 6.3, 18.8], [4.2, 4.2, 18.8], [4.2, 4.2, 21.77], [6.3, 6.3, 21.77], [6.27, 6.32, 24.74], [4.23, 4.19, 24.87], [4.09, 4.26, 27.56], [6.32, 6.4, 27.67], [6.31, 10.51, 6.93], [4.21, 8.41, 6.97], [4.21, 8.4, 9.75], [6.31, 10.51, 9.7], [6.3, 10.51, 12.86], [4.2, 8.41, 12.86], [4.2, 8.41, 15.83], [6.3, 10.51, 15.83], [6.3, 10.51, 18.8], [4.2, 8.41, 18.8], [4.2, 8.41, 21.77], [6.3, 10.51, 21.77], [6.21, 10.56, 24.79], [4.18, 8.4, 24.64], [4.05, 8.28, 27.61], [6.27, 10.37, 27.62], [4.68, 1.05, 49.05], [0.48, 11.52, 49.05], [7.07, 8.84, 48.54], [2.88, 10.04, 48.53], [2.7, 12.46, 48.31], [6.9, 0.11, 48.31], [4.93, 9.33, 47.49], [0.73, 9.55, 47.5], [0.64, 0.85, 47.35], [4.84, 11.72, 47.34], [3.22, 7.88, 46.39], [7.42, 10.99, 46.39], [6.42, 1.34, 45.98], [2.21, 11.23, 45.98], [0.59, 8.84, 45.14], [4.79, 10.04, 45.14], [4.54, 12.48, 44.99], [0.34, 0.1, 45.0], [6.92, 9.5, 44.09], [2.71, 9.38, 44.09], [2.45, 0.64, 43.93], [6.66, 11.94, 43.93], [5.03, 8.03, 43.08], [0.82, 10.83, 43.07], [8.25, 1.39, 42.61], [4.04, 11.19, 42.62], [2.43, 8.78, 41.76], [6.62, 10.09, 41.76], [6.36, 12.53, 41.6], [2.16, 0.04, 41.6], [0.34, 9.5, 40.71], [4.53, 9.38, 40.71], [4.27, 0.64, 40.55], [0.07, 11.94, 40.55], [6.85, 8.03, 39.71], [2.64, 10.83, 39.7], [1.67, 1.39, 39.24], [5.86, 11.19, 39.24], [4.25, 8.78, 38.39], [8.44, 10.09, 38.39], [8.18, 12.53, 38.23], [3.98, 0.04, 38.23], [2.16, 9.5, 37.34], [6.35, 9.38, 37.34], [6.09, 0.64, 37.18], [1.89, 11.94, 37.18], [0.26, 8.03, 36.33], [4.46, 10.83, 36.33], [3.49, 1.39, 35.87], [7.69, 11.19, 35.87], [6.06, 8.78, 35.01], [1.84, 10.08, 35.03], [1.59, 12.52, 34.9], [5.8, 0.06, 34.9], [3.97, 9.5, 33.96], [8.17, 9.34, 33.94], [7.93, 0.64, 33.9], [3.73, 11.93, 33.9], [2.09, 8.09, 33.0], [6.27, 10.86, 32.96], [5.33, 1.43, 32.6], [1.13, 11.14, 32.6], [7.82, 8.73, 31.51], [3.69, 10.23, 31.59], [3.48, 12.59, 31.64], [7.69, 12.59, 31.64], [5.83, 9.7, 30.54], [1.6, 9.43, 30.6], [1.36, 0.45, 30.43], [5.56, 12.13, 30.43], [3.89, 8.29, 29.87], [8.09, 10.91, 29.97], [4.68, 7.35, 49.05], [0.48, 5.22, 49.05], [7.07, 2.53, 48.54], [2.88, 3.73, 48.53], [2.7, 6.15, 48.31], [6.9, 6.42, 48.31], [4.93, 3.02, 47.49], [0.73, 3.24, 47.5], [0.64, 7.15, 47.35], [4.84, 5.42, 47.34], [3.22, 1.57, 46.39], [7.42, 4.69, 46.39], [6.42, 7.64, 45.98], [2.21, 4.93, 45.98], [0.59, 2.53, 45.14], [4.79, 3.73, 45.14], [4.54, 6.17, 44.99], [0.34, 6.4, 45.0], [6.92, 3.19, 44.09], [2.71, 3.08, 44.09], [2.45, 6.94, 43.93], [6.66, 5.63, 43.93], [5.03, 1.72, 43.08], [0.82, 4.52, 43.07], [8.25, 7.69, 42.61], [4.04, 4.89, 42.62], [2.43, 2.47, 41.76], [6.62, 3.79, 41.76], [6.36, 6.23, 41.6], [2.16, 6.34, 41.6], [0.34, 3.19, 40.71], [4.53, 3.08, 40.71], [4.27, 6.94, 40.55], [0.07, 5.63, 40.55], [6.85, 1.72, 39.71], [2.64, 4.52, 39.7], [1.67, 7.69, 39.24], [5.86, 4.89, 39.24], [4.25, 2.47, 38.39], [8.44, 3.79, 38.39], [8.18, 6.23, 38.23], [3.98, 6.34, 38.23], [2.16, 3.19, 37.34], [6.35, 3.08, 37.34], [6.09, 6.94, 37.18], [1.89, 5.63, 37.18], [0.26, 1.72, 36.33], [4.46, 4.52, 36.33], [3.49, 7.69, 35.87], [7.69, 4.89, 35.87], [6.05, 2.49, 35.03], [1.86, 3.79, 35.01], [1.6, 6.22, 34.84], [5.81, 6.35, 34.84], [3.97, 3.24, 33.95], [8.17, 3.07, 33.96], [7.93, 6.91, 33.76], [3.72, 5.66, 33.76], [2.07, 1.72, 32.96], [6.29, 4.48, 33.0], [5.31, 7.77, 32.48], [1.1, 4.81, 32.48], [7.89, 2.35, 31.59], [3.62, 3.84, 31.51], [3.44, 6.31, 31.42], [7.64, 6.26, 31.42], [5.8, 3.14, 30.61], [1.63, 2.88, 30.54], [1.31, 7.08, 30.52], [5.51, 5.49, 30.52], [3.89, 1.67, 29.97], [8.09, 4.29, 29.88]], "largest_force_eV_per_A": 0.029}, "notes_on_the_results": {"warnings": ["Spin–orbit coupling may close or invert PbS's gap, so its edges may be out by a few tenths of an eV.", "The comparison with measurements had no search of the whole zone, and took every spin–orbit shift from r²SCAN, so it doesn't test how the edges of PbS and SrH₂ are found here."]}, "run_times": ["structure search with the learned potential PET-MAD and D3 (240 atoms): 374 s on 16 vCPUs (AMD EPYC).", "r²SCAN+rVV10 potentials and edges of a bulk crystal in our DFT code, 2 runs (2 to 12 atoms): 5 to 6 s each on 16 vCPUs (AMD EPYC, Intel Xeon).", "HSE06 band edges of a bulk crystal in our DFT code, 2 runs (2 to 12 atoms): 5 to 8 s each on 16 vCPUs (AMD EPYC).", "r²SCAN+rVV10 relaxation of a slab in our DFT code, 3 runs (96 to 240 atoms): 40 to 760 s each on 16 vCPUs (Intel Xeon).", "r²SCAN+rVV10 single point of a slab in our DFT code, 3 runs (96 to 240 atoms): 34 to 501 s each on 16 vCPUs (AMD EPYC, Intel Xeon).", "HSE06 band edges of PbS, at listed points and over the zone, in our DFT code (2 atoms): 9 s on 16 vCPUs (AMD EPYC).", "HSE06 band edges of PbS over the zone, without and with spin–orbit coupling, each started from r²SCAN, in our DFT code (2 atoms): 54 s on 16 vCPUs (Intel Xeon).", "HSE06 band edges of SrH₂, at listed points and over the zone, in our DFT code (12 atoms): 14 s on 16 vCPUs (AMD EPYC)."]}